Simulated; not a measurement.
{"formula": "FrLaHgSe3", "space_group": "Cmcm", "property": "orbital make-up of the electronic states", "method": {"name": "r²SCAN+rVV10, with Löwdin's projections of the states", "program": "our DFT code", "known_error": "In our tests on 61 crystals, our DFT code and VASP agreed within 0.05 eV on a centre and 1 point on a share nine times in ten, but another choice of orbitals often changes a share by 10 to 60% of itself, and typically moves a centre by 0.1 eV, or by 0.3 for an early metal's d and 0.7 for a metal's p."}, "notes": ["Our DFT code projects the states on free atoms' orbitals, made orthogonal by Löwdin's method, and our own script averages over energy, so counts and shares are approximate.", "A shell's centre is the mean energy of the middle 80% of its filled states, over all its element's atoms, and its marks are the means around their 10% and 90% points. Its count includes its share of the bonds, so a formally empty shell has one too.", "The shares of the highest filled and the lowest empty state are means over any states that are degenerate with them. Those within 0.3 eV can differ, since a flatter band nearby can outweigh that state.", "The d shell of La is wide enough to take in part of the neighbours' states, so its weight in the filled states can be too high.", "The f shell of La is empty in the free atom, so its count is mixed in from other states, and its weight in the filled states depends much on the projection.", "These states are calculated without spin–orbit coupling, which would split Hg 5d and Se 4p.", "The remaining notes are on the crystal's structure and ground state.", "Nearly all the compounds of Fr from which the hull is built are copies of like elements' compounds, so a missing competing phase is likelier than usual.", "The gap in r²SCAN+rVV10 is typically 20 to 30% too narrow, by our tests.", "With spin–orbit coupling a gap in r²SCAN+rVV10 is usually too narrow, so it needn't be nearer the real one than the gap without."], "caution": "Some of these results are doubtful; see the notes after them.", "structure": {"cell": {"a": 4.429, "b": 16.017, "c": 11.442}, "sites": [["Fr", "4c", 0, 0.258, 0.25], ["La", "4a", 0, 0, 0], ["Hg", "4c", 0, 0.5459, 0.25], ["Se", "4c", 0, 0.9406, 0.25], ["Se", "8f", 0, 0.3756, 0.5498]], "relaxed_in": "r²SCAN+rVV10", "starting_structure": "a guess, made by putting other elements into another crystal's structure, with its cell estimated from like compounds, by learned potentials and a fit to DFT's volumes"}, "values": {"filled_shells": {"La 5d": {"electrons_per_atom": 1.8, "centre_eV": null, "lower_mark_eV": null, "upper_mark_eV": -0.9}, "La 4f": {"electrons_per_atom": 0.2, "centre_eV": -0.71, "lower_mark_eV": -3.6, "upper_mark_eV": -0.2}, "Hg 5d": {"electrons_per_atom": 9.9, "centre_eV": -6.37, "lower_mark_eV": -6.7, "upper_mark_eV": -5.6}, "Se 4p": {"electrons_per_atom": 4.9, "centre_eV": -1.34, "lower_mark_eV": -3.8, "upper_mark_eV": -0.4}}, "shares_within_0.3_eV_of_the_valence_band_top_percent": {"Se 4p": 89, "La 4f": 4, "Hg 5d": 3, "La 5d": 1, "the rest": 3}, "shares_within_0.3_eV_of_the_conduction_band_bottom_percent": {"Se 4p": 31, "La 5d": 4, "the rest": 64}, "shares_of_the_highest_filled_state_percent": {"Se 4p": 89, "La 4f": 6, "Hg 5d": 4, "the rest": 2}, "shares_of_the_lowest_empty_state_percent": {"Se 4p": 26, "La 5d": 4, "the rest": 69}}, "ground_state": {"method": "r²SCAN+rVV10", "program": "our DFT code", "energy_above_hull_meV_per_atom": 0, "magnetic_order": "none"}, "notes_on_the_results": {"notes": ["Part of La 5d lies far down, among the s bands, which pull its lower mark down to −10.9 eV, and can pull its centre too, which comes out at −2.70 eV, so neither is given as a value.", "Energies are from the valence-band top, and states are counted down to −12 eV, or −17 for La 5d, Hg 5d and Se 4p. A shell may have gaps between its marks, so its centre is a mean and needn't be a level. Weight in a distant band can pull a mark far out, and the centre too.", "The rest of the states lies in shells that aren't named, such as most elements' outer s, or in no orbital, as between the atoms. At the conduction-band bottom it is so large that the named shells are a poor description. Most metals' empty p shells aren't projected on, so their neighbours' counts and shares take in part of that weight."]}, "run_times": {"this_property": ["Our DFT code, r²SCAN+rVV10 single point with density of states (12 atoms, 108 k-points, 845-point k-mesh for the density of states): 55 s on 16 vCPUs (Intel Xeon)."]}}